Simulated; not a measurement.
{"material": "I4₁/amd Mo₂N(001) on Fm-3m CaSe(100)", "family": "metals on semiconductors and insulators", "design": {"substrate": "CaSe", "film": "Mo2N", "fit": 1}, "method": "One abrupt interface between two stoichiometric slabs in vacuum, at 0 K, with the film strained to the substrate. Indices are on the axes of each space group's standard setting. Each crystal was relaxed beforehand in r²SCAN+rVV10 in VASP. The learned potential PET-MAD ranked its faces and endings, and with D3 chose the arrangement, and but for magnetic metals and some other magnets set the film's thinning and inner displacements and each slab's far face, which DFT holds as they are. r²SCAN+rVV10 in our DFT code (PAW, 480 eV, dipole correction) relaxed up to 6 Å on each side of the interface, and the same atoms of each slab alone, for up to three pairs of endings. The values are those of the pair with the highest work of separation less the cost of its two cuts, which is the potential's less what the bare slabs gain in DFT. Band edges are those of the unstrained bulk crystals in HSE06, plus any spin–orbit shift from r²SCAN in VASP, lined up by the atoms' potentials in each slab's middle, and followed to the interface along any field there.", "check_against_measurements": {"summary": "The barriers were compared with published measurements on 249 pairs, whatever face was measured and with a pair's two barriers related by its measured gap, and were 0.45 eV off for electrons and 0.53 for holes (root mean square), with the largest misses on wide gaps. Their differences between two substrates under one metal beat predicting none, though for electrons only narrowly without the gaps of over 5 eV, but those between two metals on one substrate didn't: they were 0.44 eV off against 0.38, though 70% of those measured at 0.2 eV or more had the right sign. The works were compared with those of 62 pairs, mostly from liquid drops on ceramics or glass and then raised by 28% (the median by which the solid metals' calculated surface energies exceed their liquids' measured surface tensions), and were 0.76 J/m² too high on average, most of all on nitrides, SiC and diamond, and their differences were worse than predicting none (1.04 against 0.54 J/m²). The dipole is unchecked. Where two metals' barriers were calculated to differ by 0.65 eV or more, the measured difference was typically a third of that, so a ranking of metals is the calculation's, and may not hold in real contacts. The 25 electron barriers that were calculated at 0.6 eV or less, with 1.5 eV or more for holes, were 0.5 eV too low on average. About a fifth of the library was added after this comparison: most of its magnets, ordered alloys and semimetals, every crystal of over 24 atoms, and those with Pr, Nd or a noble gas. Eleven electron barriers with those metals, seven of them Cr's, were then 0.77 eV off, or 0.43 without Cr on BN, which was 2.2 eV too low. Three more were stopped unfinished.", "properties": {"electron barrier": {"bar": "missed, with an error in a change of substrate of 0.63 eV, against a bar of 0.40 and 1.31 for predicting no change", "least_change_taken_as_resolved": "0.65 eV"}, "hole barrier": {"bar": "missed, with an error in a change of substrate of 0.80 eV, against a bar of 0.40 and 1.71 for predicting no change", "least_change_taken_as_resolved": "0.8 eV"}}, "failed": {"a barrier's change between two metals on one substrate": "an error of 0.44 eV, against a bar of 0.40 and 0.38 for predicting no change", "work of separation": "an error in a change of 1.04 J/m², against a bar of 0.45 and 0.54 for predicting no change"}}, "known_limit": "Against measurements of liquid metals on crystals with a gap, this method's works of separation did worse than predicting no change. They are those of ideal, clean faces, and can be many times the measured ones, above all on diamond, SiC and nitrides. Our DFT code often warns that a k-mesh, which is shifted off Γ, lacks the crystal's symmetry. For 107 bulk crystals with that warning, the HSE06 gaps were within 0.1 eV of VASP's. Its effect on the slabs is untested.", "warnings": ["Nothing tests how far the two crystals would react in time, or whether this interface could be grown. Other faces, endings or oxygen contents can give very different values."], "substrate": {"formula": "CaSe", "space_group": "Fm-3m", "lattice_lengths_A": [5.92, 5.92, 5.92], "face": "(100)", "cells_in_the_ending": 1, "outer_planes_before_relaxing": "CaSe, CaSe at 3.0 Å", "on_the_relaxed_bare_face": "each element's outermost atom lies at a depth of 0.0 Å for Se and 0.1 Å for Ca", "hse06_gap_eV": 2.85, "r2scan_rvv10_gap_without_spin_orbit_coupling_eV": 2.46, "spin_orbit_coupling_included": true, "bare_ionisation_energy_eV": 5.03, "bare_electron_affinity_eV": 2.19}, "film": {"formula": "Mo2N", "space_group": "I4_1/amd", "lattice_lengths_A": [4.255, 4.255, 7.913], "face": "(001)", "cells_in_the_ending": 1, "outer_planes_before_relaxing": "Mo₂N, Mo₂N at 2.1 Å", "on_the_relaxed_bare_face": "each element's outermost atom lies at a depth of 0.0 Å for N and 0.3 Å for Mo", "note": "The lattice lengths are the unstrained crystal's, and the bare levels the strained film's.", "bare_work_function_eV": 3.72}, "fit": "1 cell of Mo₂N(001) on 1 of CaSe(100), with [010] along [011], in 17.5 Å² and 32 atoms; the film is strained by −1.6% and −1.6% in the plane and +3.7% along its normal", "values": {"electron_barrier_eV": 0.46, "hole_barrier_eV": 2.39, "work_of_separation_J_per_m2": 1.1, "shortest_distance_across_A": 2.47, "interface_dipole_eV": 1.07}, "standard_errors": {}, "definitions": {"electron_barrier_eV": "The substrate's conduction edge less the Fermi level.", "hole_barrier_eV": "The Fermi level less the substrate's valence edge.", "work_of_separation_J_per_m2": "The energy to part the interface into two relaxed slabs, with the film still strained.", "shortest_distance_across_A": "The shortest distance between an atom of the substrate and one of the film.", "interface_dipole_eV": "How far joining raises the film's levels against the substrate's, from where a common vacuum level puts them."}, "search": ["the learned potential PET-MAD, with D3's dispersion, relaxed 32 placings, and has a work of separation of 1.31 J/m² for this one", "CaSe ends, before relaxing and in one cell of its face, in CaSe, CaSe at 3.0 Å", "Mo₂N ends, before relaxing and in one cell of its face, in Mo₂N, Mo₂N at 2.1 Å"], "other_endings": [], "bonding": "shortest distance across 2.47 Å (N–Ca, the film's atom first); contacts within 1.17 times their covalent radii and 0.7 Å of both atoms' shortest: N–Ca 5.7 per nm² at 2.47 Å, Mo–Se 5.7 per nm² at 2.86 Å", "structure": {"cell_A": [[4.186, 0.0, 0.0], [0.0, 4.186, 0.0], [0.0, 0.0, 44.8]], "symbols": "Ca Se Ca Se Ca Se Ca Se Ca Se Ca Se Ca Se Mo N Mo Mo N Mo Mo N Mo Mo N Mo Mo N Mo Mo N Mo", "substrate_atoms": 14, "positions_from_the_learned_potential_A": [[0.0, 4.19, 7.13], [2.09, 2.09, 7.02], [2.09, 2.09, 9.98], [4.18, 4.19, 10.02], [0.0, 0.0, 12.96], [2.09, 2.09, 12.96], [2.09, 2.09, 15.92], [0.0, 0.0, 15.92], [0.0, 0.0, 18.88], [2.09, 2.09, 18.88], [2.1, 2.09, 21.79], [0.0, 4.18, 21.85], [0.14, 4.18, 24.72], [2.17, 2.09, 24.89], [0.62, 4.17, 37.46], [0.64, 2.07, 37.78], [2.73, 2.08, 37.44], [2.72, 4.16, 35.72], [0.63, 4.16, 35.45], [0.63, 2.07, 35.58], [2.72, 2.07, 33.42], [2.72, 4.17, 33.59], [0.63, 4.16, 33.34], [0.63, 2.07, 31.59], [2.72, 2.07, 31.33], [2.74, 4.17, 31.51], [0.56, 4.16, 29.3], [0.61, 2.07, 29.49], [2.74, 2.08, 29.21], [2.65, 4.17, 27.5], [0.52, 4.17, 27.14], [0.81, 2.08, 27.43]], "relaxed_positions_A": [[0.0, 4.19, 7.13], [2.09, 2.09, 7.02], [2.09, 2.09, 9.98], [4.18, 4.19, 10.02], [0.0, 0.0, 12.96], [2.09, 2.09, 12.96], [2.09, 2.09, 15.92], [0.0, 0.0, 15.92], [0.0, 0.0, 18.88], [2.09, 2.09, 18.88], [2.07, 2.09, 21.83], [-0.03, 4.19, 21.82], [0.08, 4.19, 24.73], [2.08, 2.1, 24.85], [0.65, 4.16, 37.48], [0.66, 2.06, 37.8], [2.75, 2.07, 37.46], [2.75, 4.16, 35.74], [0.65, 4.16, 35.47], [0.66, 2.07, 35.6], [2.74, 2.07, 33.44], [2.75, 4.16, 33.62], [0.66, 4.16, 33.36], [0.66, 2.07, 31.62], [2.75, 2.07, 31.34], [2.76, 4.16, 31.5], [0.63, 4.16, 29.33], [0.67, 2.07, 29.52], [2.78, 2.07, 29.2], [2.7, 4.16, 27.53], [0.54, 4.17, 27.16], [0.85, 2.08, 27.43]], "largest_force_eV_per_A": 0.027}, "run_times": ["structure search with the learned potential PET-MAD and D3 (32 atoms): 65 s on 16 vCPUs (Intel Xeon).", "r²SCAN+rVV10 potentials and edges of a bulk crystal in our DFT code (2 atoms): 9 s on 16 vCPUs (AMD EPYC).", "HSE06 band edges of a bulk crystal in our DFT code (2 atoms): 5 s on 16 vCPUs (AMD EPYC).", "r²SCAN+rVV10 relaxation of a slab in our DFT code, 3 runs (14 to 32 atoms): 17 to 48 s each on 16 vCPUs (AMD EPYC).", "r²SCAN+rVV10 single point of a slab in our DFT code, 3 runs (14 to 32 atoms): 16 to 104 s each on 16 vCPUs (AMD EPYC, Intel Xeon)."]}